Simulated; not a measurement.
{"property": "nucleation of a metal on a surface: a small cluster, flat against heaped", "metal": "Ru", "atoms": 4, "substrate": "Ir(111)", "series": ["Ru clusters on Ir(111), by the number of atoms", "Clusters of 4 atoms on Ir(111), by the metal", "Clusters of 4 Ru atoms, by the substrate"], "slab": "The slab was cut from the bulk crystal, and its lowest 32 atoms are held. Its cell has 64 atoms.", "method": "Plane-wave PAW DFT, with a dipole correction, a 3×3 k-mesh and 0.15 eV of Gaussian smearing, from which the energies are extrapolated to none. r²SCAN+rVV10 (cutoff 570 eV) chose the structures. RPBE (420 eV) and PBEsol (420 eV) relaxed those again wherever they give a value, with no wider search. Each of these has its own lattice constant. In the DFT code each final energy had a search for lower electronic states with collinear spins, which doesn't try every magnetic order. There is no spin–orbit, zero-point or thermal term, and no vibrations were calculated. The free atom is in each method's lowest state, which needn't be the real atom's.", "search": "The learned potentials PET-MAD-S v1.6.0 and PET-OMat-S v1.0.0 (with D3) relaxed 200 random, grown and altered starts, and any that split or came within 4.3 Å of its periodic image was dropped. r²SCAN+rVV10 at 450 eV on a 2×2 k-mesh shifted off Γ began to relax 16 of their low structures, and went on with 6, of which 3 had the full settings. A potential also chose some of the relaxations' steps, but every structure here ends on DFT's own forces (at most 0.06 eV/Å, or 0.08 in the other relaxed methods).", "definitions": "A cluster is heaped if an atom sits on top of others, or stands over 1.2 Å above one and clearly further from the slab, so an upright one counts. Any other is called flat, and can be tilted, puckered or even three-dimensional. Either may be a saddle. One under which a bond of the slab has parted counts apart, as reacted. Reactions, alloying and defects weren't searched for. But for their difference, the energies are of the lower of flat and heaped, and a positive binding is a gain.", "known_errors": "This method missed our own marks against measurements. In r²SCAN+rVV10, dimers' binding on metals had a median error of 47% (0.09 eV; always guessing the measured median gives 34%), too strong in 6 of 14, with the right sign in 10 of 11 changes over 0.1 eV. Lone atoms' binding, nearly all on metals, had a median error of 26% (0.53 eV; always guessing the measured median gives 15%), too strong in 21 of 26, with the right sign in 48 of 62 changes over 0.1 eV. Whether the flat cluster of six is the lower gave the observed wetting in 50 of 59 pairs, and wrongly said 'wets' in 9 and 'does not wet' in 0, while guessing that metals alone are wetted gets 50. No nitride, silica or passivated face was among these. A search of twice the effort from another seed, on 25 random pairs of this sort, ended over 0.1 eV lower for 8 of 129 structures and as much higher for 1 (by at most 1.2 eV, or 11% of that one's binding against free atoms). It found 6 forms that the first hadn't, and missed 3. With a denser mesh (and a metal one layer thicker) or a wider sheet, the binding per atom of 12 clusters of four against free atoms moved by at most 0.09 eV (2%). Heaped less flat moved by at most 0.11 eV (10% of its mean size), but for one case whose new search missed the lowest heap, by 2.0 eV.", "energies_eV": {"heaped less flat, for the whole cluster (positive if flat is lower)": {"r²SCAN+rVV10": 1.4, "RPBE": 0.94, "PBEsol": 1.15}, "binding per atom, against lone adatoms": {"r²SCAN+rVV10": 0.5, "RPBE": 0.57, "PBEsol": 0.76}, "binding of the last atom, against a lone adatom": {"r²SCAN+rVV10": 0.74, "RPBE": 0.87, "PBEsol": 1.11}, "energy per atom over the bulk metal": {"r²SCAN+rVV10": 1.22, "RPBE": 1.1, "PBEsol": 1.34}, "binding per atom, against free atoms": {"r²SCAN+rVV10": 5.45, "RPBE": 4.87, "PBEsol": 6.43}, "binding against two clusters, of 2 and 2 atoms": {"r²SCAN+rVV10": 1.37, "RPBE": 1.15, "PBEsol": 1.42}}, "agreement_on_the_sign": {"heaped less flat, for the whole cluster (positive if flat is lower)": "all 3 methods agree", "binding per atom, against lone adatoms": "all 3 methods agree"}, "structures_in_r²SCAN+rVV10": {"surface_cell_ang": [[10.84, 0.0], [5.42, 9.39]], "flat": {"shape": "planar", "raised_atoms": 0, "distances_between_neighbours_ang": [2.37, 2.37, 2.4, 2.41], "each_atom's_nearest_in_the_slab_ang": ["Ir 2.48, Ir 2.66, Ir 2.79", "Ir 2.48, Ir 2.66, Ir 2.80", "Ir 2.47, Ir 2.66, Ir 2.79", "Ir 2.48, Ir 2.66, Ir 2.81"], "heights_over_the_clean_slab's_highest_atom_but_H_ang": [2.09, 2.12, 2.09, 2.13], "largest_move_of_a_slab_atom_but_H_ang": 0.1, "bader_charge_e": 0.7, "atoms'_Hirshfeld_moments_muB": [1.0, -1.0, 1.0, -1.0], "moment_of_the_cell_muB": 0.0, "work_function_eV": 4.49, "binding_within_the_cluster_lifted_off_and_frozen_eV": 9.94, "binding_of_that_frozen_cluster_to_the_slab_eV": 11.87, "distance_to_its_periodic_image_ang": 7.6, "atoms_from_its_middle_ang": ["Ru 1.63 0.45 -0.02", "Ru -0.43 1.64 0.02", "Ru 0.43 -1.63 -0.02", "Ru -1.63 -0.45 0.02"], "nearest_slab_atoms_ang": ["Ir -0.71 -1.17 -2.17", "Ir 0.66 1.20 -2.17", "Ir 2.09 -1.20 -2.05", "Ir -2.08 1.20 -2.03", "Ir 0.68 -3.54 -2.04", "Ir 3.40 1.18 -2.05", "Ir -0.67 3.53 -2.04", "Ir -3.39 -1.18 -2.04"]}, "heaped": {"shape": "three-dimensional", "raised_atoms": 1, "distances_between_neighbours_ang": [2.37, 2.38, 2.38, 2.66, 2.66, 2.66], "each_atom's_nearest_in_the_slab_ang": ["Ir 3.83", "Ir 2.53, Ir 2.53, Ir 2.54", "Ir 2.53, Ir 2.53, Ir 2.54", "Ir 2.53, Ir 2.53, Ir 2.54"], "heights_over_the_clean_slab's_highest_atom_but_H_ang": [3.79, 1.98, 1.98, 1.98], "largest_move_of_a_slab_atom_but_H_ang": 0.1, "bader_charge_e": 0.64, "atoms'_Hirshfeld_moments_muB": [0.5, 0.8, 0.8, 0.8], "moment_of_the_cell_muB": 3.1, "work_function_eV": 4.41, "binding_within_the_cluster_lifted_off_and_frozen_eV": 9.84, "binding_of_that_frozen_cluster_to_the_slab_eV": 10.58, "distance_to_its_periodic_image_ang": 8.2, "atoms_from_its_middle_ang": ["Ru 0.00 0.00 1.36", "Ru 1.33 -0.77 -0.45", "Ru -1.33 -0.77 -0.45", "Ru 0.00 1.54 -0.45"], "nearest_slab_atoms_ang": ["Ir -1.40 2.40 -2.37", "Ir 1.38 -2.41 -2.37", "Ir -2.77 0.02 -2.37", "Ir -1.37 -2.41 -2.37", "Ir 1.41 2.40 -2.37", "Ir 2.78 0.02 -2.37", "Ir 0.00 0.00 -2.47"]}}, "lone_adatom": {"binding_against_the_free_atom_eV": {"r²SCAN+rVV10": 4.95, "RPBE": 4.3, "PBEsol": 5.67}, "in_r²SCAN+rVV10": {"each_atom's_nearest_in_the_slab_ang": ["Ir 2.47, Ir 2.47, Ir 2.47"], "heights_over_the_clean_slab's_highest_atom_but_H_ang": [1.89], "largest_move_of_a_slab_atom_but_H_ang": 0.1, "bader_charge_e": 0.34, "atoms'_Hirshfeld_moments_muB": [2.3], "moment_of_the_cell_muB": 3.0, "work_function_eV": 4.84}}, "free_atom's_unpaired_electrons": {"r²SCAN+rVV10": 4.0, "RPBE": 4.0, "PBEsol": 4.0}, "bulk_metal_cohesive_energy_eV": {"r²SCAN+rVV10": 6.67, "RPBE": 5.98, "PBEsol": 7.77}, "clean_slab_in_r²SCAN+rVV10": {"work_function_eV": 5.57}, "other_runs": "Those of the lone adatom, the clean slab and the other references are in this pair's record of two atoms, and each smaller cluster's in its own.", "run_times": ["search for a cluster's structures on the learned potential PET-MAD-S v1.6.0 (68 atoms): 368 s on 8 vCPUs (Intel Xeon).", "search for a cluster's structures on the learned potential PET-OMat-S v1.0.0 (68 atoms): 242 s on 8 vCPUs (Intel Xeon).", "r²SCAN+rVV10 points of a first look at a cluster (first steps chosen on PET-MAD-S v1.6.0, corrected to them), in the DFT code, 8 runs (68 atoms): 185 to 2,008 s each on 8 vCPUs (AMD EPYC, Intel Xeon).", "r²SCAN+rVV10 points of a first look at a cluster (first steps chosen on PET-OMat-S v1.0.0, corrected to them), in the DFT code, 8 runs (68 atoms): 306 to 1,831 s each on 8 vCPUs (AMD EPYC, Intel Xeon).", "r²SCAN+rVV10 points that relax a cluster (first steps chosen on PET-MAD-S v1.6.0, corrected to them), in the DFT code (68 atoms): 491 s on 8 vCPUs (Intel Xeon).", "r²SCAN+rVV10 points that relax a cluster, with the search for lower states (first steps chosen on PET-MAD-S v1.6.0, corrected to them), in the DFT code (68 atoms): 4,093 s on 16 vCPUs (Intel Xeon).", "r²SCAN+rVV10 points that relax a cluster, with the search for lower states (first steps chosen on PET-OMat-S v1.0.0, corrected to them), in the DFT code, 2 runs (68 atoms): 2,495 to 2,729 s each on 16 vCPUs (Intel Xeon).", "RPBE points that relax a cluster, with the search for lower states (first steps chosen on PET-MAD-S v1.6.0, corrected to them), in the DFT code (68 atoms): 404 s on 16 vCPUs (AMD EPYC).", "PBEsol points that relax a cluster, with the search for lower states (first steps chosen on PET-MAD-S v1.6.0, corrected to them), in the DFT code (68 atoms): 1,009 s on 16 vCPUs (Intel Xeon).", "r²SCAN+rVV10 single points of a cluster lifted off its slab, with the search for lower states, in the DFT code, 2 runs (4 atoms): 167 to 312 s each on 8 vCPUs (AMD EPYC).", "RPBE points that relax a cluster, with the search for lower states (first steps chosen on PET-OMat-S v1.0.0, corrected to them), in the DFT code (68 atoms): 402 s on 16 vCPUs (AMD EPYC).", "PBEsol points that relax a cluster, with the search for lower states (first steps chosen on PET-OMat-S v1.0.0, corrected to them), in the DFT code (68 atoms): 929 s on 16 vCPUs (Intel Xeon)."]}